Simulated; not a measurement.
{"material": "R-3m NiBr₂(0001) on F-43m BeTe(110)", "family": "junctions of semiconductors and insulators", "design": {"substrate": "BeTe", "film": "NiBr2", "fit": 1}, "method": "One abrupt interface between two stoichiometric slabs in vacuum, at 0 K, with the film strained to the substrate. Indices are on the axes of each space group's standard setting. Each crystal was relaxed beforehand in r²SCAN+rVV10 in VASP. The learned potential PET-MAD ranked its faces and endings, and with D3 chose the arrangement, and but for magnetic metals and some other magnets set the film's thinning and inner displacements and each slab's far face, which DFT holds as they are. r²SCAN+rVV10 in our DFT code (PAW, 480 eV, dipole correction) relaxed up to 6 Å on each side of the interface, and the same atoms of each slab alone, for up to three pairs of endings. The values are those of the pair with the highest work of separation less the cost of its two cuts, which is the potential's less what the bare slabs gain in DFT. Band edges are those of the unstrained bulk crystals in HSE06, plus any spin–orbit shift from r²SCAN in VASP, lined up by the atoms' potentials in each slab's middle, and followed to the interface along any field there.", "check_against_measurements": {"summary": "The valence offsets were compared with published measurements on 103 pairs, whatever face was measured, and the conduction offsets on 40, many of them derived from measured gaps. They were 0.91 and 0.93 eV off (root mean square). Half of the valence offsets were within 0.38 eV, but 19 missed by over 1 eV, and the worst by 3.9 eV. Sorted afterwards, those with a face that is said to be made neutral by a partly filled plane, or with a warning of a field, did no better than predicting no change, and those with a gap of over 6 eV were about 1.2 eV off. The work and the dipole are unchecked. About a fifth of the library was added after this comparison: most of its magnets, ordered alloys and semimetals, every crystal of over 24 atoms, and those with Pr, Nd or a noble gas.", "properties": {"valence offset": {"bar": "missed, with a mean error in a change of 0.92 eV, against a bar of 0.35 and 1.76 for predicting no change", "least_change_taken_as_resolved": "0.95 eV"}, "conduction offset": {"bar": "missed, with a mean error in a change of 0.70 eV, against a bar of 0.35 and 1.42 for predicting no change", "least_change_taken_as_resolved": "0.95 eV"}}}, "known_limit": "Our DFT code often warns that a k-mesh, which is shifted off Γ, lacks the crystal's symmetry. For 107 bulk crystals with that warning, the HSE06 gaps were within 0.1 eV of VASP's. Its effect on the slabs is untested.", "warnings": ["HSE06 can miss a magnet's gap by over 1 eV. It makes those of iron(III)'s and chromium(III)'s oxides too wide, and those of manganese(II)'s compounds too narrow.", "Nothing tests how far the two crystals would react in time, or whether this interface could be grown. Other faces, endings or oxygen contents can give very different values."], "substrate": {"formula": "BeTe", "space_group": "F-43m", "lattice_lengths_A": [5.645, 5.645, 5.645], "face": "(110)", "cells_in_the_ending": 1, "outer_planes_before_relaxing": "BeTe, BeTe at 2.0 Å", "on_the_relaxed_bare_face": "each element's outermost atom lies at a depth of 0.0 Å for Te and 0.6 Å for Be", "hse06_gap_eV": 2.38, "r2scan_rvv10_gap_without_spin_orbit_coupling_eV": 2.3, "spin_orbit_coupling_included": true, "bare_ionisation_energy_eV": 5.41, "bare_electron_affinity_eV": 3.03}, "film": {"formula": "NiBr2", "space_group": "R-3m", "lattice_lengths_A": [3.643, 3.643, 18.213], "face": "(0001)", "cells_in_the_ending": 1, "outer_planes_before_relaxing": "Br, Ni at 1.4 Å, Br at 2.8 Å", "on_the_relaxed_bare_face": "each element's outermost atom lies at a depth of 0.0 Å for Br and 1.4 Å for Ni", "note": "The lattice lengths are the unstrained crystal's, and the bare levels the strained film's.", "hse06_gap_eV": 3.28, "r2scan_rvv10_gap_without_spin_orbit_coupling_eV": 1.82, "spin_orbit_coupling_included": true, "bare_ionisation_energy_eV": 7.21, "bare_electron_affinity_eV": 3.93}, "fit": "13 cells of NiBr₂(0001) on 7 of BeTe(110), with [5-4-10] along [1-11], in 157.7 Å² and 257 atoms; the film is strained by +4.3% and +1.2% in the plane and −3.0% along its normal", "values": {"valence_offset_eV": -1.76, "conduction_offset_eV": -0.86, "work_of_separation_J_per_m2": 0.18, "shortest_distance_across_A": 3.82, "interface_dipole_eV": 0.04, "alignment": "staggered (type II), with the lower conduction edge in NiBr₂ and the higher valence edge in BeTe"}, "standard_errors": {}, "definitions": {"valence_offset_eV": "The film's valence edge less the substrate's.", "conduction_offset_eV": "The film's conduction edge less the substrate's.", "work_of_separation_J_per_m2": "The energy to part the interface into two relaxed slabs, with the film still strained.", "shortest_distance_across_A": "The shortest distance between an atom of the substrate and one of the film.", "interface_dipole_eV": "How far joining raises the film's levels against the substrate's, from where a common vacuum level puts them."}, "search": ["the learned potential PET-MAD, with D3's dispersion, relaxed 32 placings, and has a work of separation of 0.19 J/m² for this one", "BeTe ends, before relaxing and in one cell of its face, in BeTe, BeTe at 2.0 Å", "NiBr₂ ends, before relaxing and in one cell of its face, in Br, Ni at 1.4 Å, Br at 2.8 Å", "the potential has no spin, and was given Mg in place of Ni", "in the search, magnetic NiBr₂ kept its bulk's structure throughout"], "other_endings": [], "bonding": "shortest distance across 3.82 Å (Br–Te, the film's atom first); contacts within 1.17 times their covalent radii and 0.7 Å of both atoms' shortest: none", "magnetism": ["bulk NiBr₂ is antiferromagnetic, with 1.5 µB on Ni, which came lowest from 4 collinear starts in VASP's r²SCAN before it was relaxed, by 5 meV for each magnetic atom; longer and non-collinear orders weren't tried, and the real crystal's may differ", "in our DFT code's spheres, which differ from VASP's, its magnetic atoms nearest the interface have 1.5 to 1.6 µB on Ni, against 1.5 µB on Ni at the bare face; inside the slab they have 1.5 µB on Ni", "NiBr₂'s cells are counted as magnetic ones, and its slab's moments needn't cancel", "NiBr₂'s spin–orbit shifts are for one arbitrary direction of its spins", "with spins started as in the bulk, the joined cell has 26.0 µB, and its parts 26.0"], "moments_of_the_structures_atoms_bohr_magnetons": [-0.0, 0.0, -0.0, 0.0, 0.0, 0.0, 0.0, 0.0, 0.0, 0.0, 0.0, 0.0, 0.0, 0.0, 0.0, 0.0, 0.0, 0.0, 0.0, 0.0, -0.0, 0.0, -0.0, 0.0, 0.0, 0.0, 0.0, 0.0, 0.0, 0.0, 0.0, 0.0, 0.0, 0.0, 0.0, 0.0, 0.0, 0.0, 0.0, 0.0, -0.0, 0.0, -0.0, 0.0, 0.0, 0.0, 0.0, 0.0, 0.0, 0.0, 0.0, 0.0, 0.0, 0.0, 0.0, 0.0, 0.0, 0.0, 0.0, 0.0, 0.0, 0.0, -0.0, 0.0, 0.0, 0.0, 0.0, 0.0, 0.0, 0.0, 0.0, 0.0, 0.0, 0.0, 0.0, 0.0, 0.0, 0.0, 0.0, 0.0, -0.0, 0.0, -0.0, 0.0, 0.0, 0.0, 0.0, 0.0, 0.0, 0.0, 0.0, 0.0, 0.0, 0.0, 0.0, 0.0, 0.0, 0.0, 0.0, 0.0, -0.0, 0.0, -0.0, 0.0, 0.0, 0.0, 0.0, 0.0, 0.0, 0.0, 0.0, 0.0, 0.0, 0.0, 0.0, 0.0, 0.0, 0.0, 0.0, 0.0, -0.0, 0.0, -0.0, 0.0, 0.0, 0.0, 0.0, 0.0, 0.0, 0.0, 0.0, 0.0, 0.0, 0.0, 0.0, 0.0, 0.0, 0.0, 0.0, 0.0, 0.17, 1.54, 0.17, -0.17, -1.54, -0.17, 0.17, 1.55, 0.17, 0.17, 1.54, 0.17, -0.17, -1.54, -0.17, 0.17, 1.55, 0.17, 0.17, 1.54, 0.17, -0.17, -1.54, -0.17, 0.17, 1.54, 0.17, 0.17, 1.54, 0.17, -0.17, -1.54, -0.17, 0.17, 1.54, 0.17, 0.17, 1.54, 0.17, -0.17, -1.54, -0.17, 0.17, 1.54, 0.17, 0.17, 1.54, 0.17, -0.17, -1.54, -0.17, 0.17, 1.54, 0.17, 0.17, 1.54, 0.17, -0.17, -1.54, -0.17, 0.17, 1.54, 0.17, 0.17, 1.54, 0.17, -0.17, -1.54, -0.17, 0.17, 1.54, 0.17, 0.17, 1.54, 0.17, -0.17, -1.54, -0.17, 0.17, 1.54, 0.17, 0.17, 1.54, 0.17, -0.17, -1.54, -0.17, 0.17, 1.55, 0.17, 0.17, 1.54, 0.17, -0.17, -1.54, -0.17, 0.17, 1.54, 0.17, 0.17, 1.54, 0.17, -0.17, -1.54, -0.17, 0.17, 1.54, 0.17, 0.17, 1.54, 0.17, -0.17, -1.54, -0.17, 0.17, 1.55, 0.17], "structure": {"cell_A": [[-7.983, 5.645, 0.0], [-11.975, -11.29, 0.0], [0.0, 0.0, 50.4]], "symbols": "Be Te Be Te Be Te Be Te Be Te Be Te Be Te Be Te Be Te Be Te Be Te Be Te Be Te Be Te Be Te Be Te Be Te Be Te Be Te Be Te Be Te Be Te Be Te Be Te Be Te Be Te Be Te Be Te Be Te Be Te Be Te Be Te Be Te Be Te Be Te Be Te Be Te Be Te Be Te Be Te Be Te Be Te Be Te Be Te Be Te Be Te Be Te Be Te Be Te Be Te Be Te Be Te Be Te Be Te Be Te Be Te Be Te Be Te Be Te Be Te Be Te Be Te Be Te Be Te Be Te Be Te Be Te Be Te Be Te Be Te Br Ni Br Br Ni Br Br Ni Br Br Ni Br Br Ni Br Br Ni Br Br Ni Br Br Ni Br Br Ni Br Br Ni Br Br Ni Br Br Ni Br Br Ni Br Br Ni Br Br Ni Br Br Ni Br Br Ni Br Br Ni Br Br Ni Br Br Ni Br Br Ni Br Br Ni Br Br Ni Br Br Ni Br Br Ni Br Br Ni Br Br Ni Br Br Ni Br Br Ni Br Br Ni Br Br Ni Br Br Ni Br Br Ni Br Br Ni Br Br Ni Br Br Ni Br Br Ni Br Br Ni Br Br Ni Br", "substrate_atoms": 140, "positions_from_the_learned_potential_A": [[-13.97, -3.23, 7.72], [-15.96, -4.34, 7.08], [-15.96, -5.63, 9.16], [-13.97, -1.41, 9.24], [-13.97, -2.83, 11.24], [-15.96, -4.25, 11.21], [-15.97, -5.64, 13.21], [-13.97, -1.41, 13.21], [-13.97, -2.82, 15.2], [-15.97, -4.23, 15.2], [-15.97, -5.64, 17.2], [-13.97, -1.41, 17.2], [-13.97, -2.82, 19.19], [-15.97, -4.23, 19.19], [-15.97, -5.66, 21.17], [-13.97, -1.42, 21.19], [-13.98, -2.82, 23.23], [-15.97, -4.23, 23.16], [-15.97, -6.06, 24.68], [-13.98, -1.54, 25.3], [-9.97, -3.23, 7.72], [-11.97, -4.34, 7.08], [-11.97, -5.63, 9.16], [-9.98, -1.41, 9.24], [-9.98, -2.83, 11.24], [-11.97, -4.25, 11.21], [-11.97, -5.64, 13.21], [-9.98, -1.41, 13.21], [-9.98, -2.82, 15.2], [-11.97, -4.23, 15.2], [-11.97, -5.64, 17.2], [-9.98, -1.41, 17.2], [-9.98, -2.82, 19.19], [-11.97, -4.23, 19.19], [-11.98, -5.65, 21.17], [-9.98, -1.43, 21.19], [-9.98, -2.82, 23.23], [-11.98, -4.24, 23.16], [-11.98, -6.06, 24.68], [-9.98, -1.53, 25.31], [-9.97, 2.41, 7.72], [-11.97, 1.3, 7.08], [-11.97, 0.01, 9.16], [-1.99, -1.41, 9.24], [-9.98, 2.81, 11.24], [-11.97, 1.4, 11.21], [-11.97, 0.0, 13.21], [-2.0, -1.41, 13.21], [-9.98, 2.82, 15.2], [-11.97, 1.41, 15.2], [-11.97, 0.0, 17.2], [-2.0, -1.41, 17.2], [-9.98, 2.82, 19.19], [-11.97, 1.41, 19.19], [-11.97, -0.01, 21.17], [-2.0, -1.43, 21.19], [-9.98, 2.83, 23.24], [-11.98, 1.41, 23.17], [-11.98, -0.42, 24.68], [-1.99, -1.52, 25.3], [-5.98, -3.23, 7.72], [-7.98, -4.34, 7.08], [-7.98, -5.63, 9.16], [-5.98, -1.41, 9.24], [-5.99, -2.83, 11.24], [-7.98, -4.25, 11.21], [-7.98, -5.64, 13.21], [-5.99, -1.41, 13.21], [-5.99, -2.82, 15.2], [-7.98, -4.23, 15.2], [-7.98, -5.64, 17.2], [-5.99, -1.41, 17.2], [-5.99, -2.82, 19.19], [-7.98, -4.23, 19.19], [-7.98, -5.65, 21.17], [-5.99, -1.43, 21.19], [-5.99, -2.82, 23.24], [-7.99, -4.24, 23.17], [-7.99, -6.06, 24.69], [-5.98, -1.52, 25.31], [-5.98, 2.41, 7.72], [-7.98, 1.3, 7.08], [-7.98, 0.01, 9.16], [-17.96, -7.05, 9.24], [-5.99, 2.81, 11.24], [-7.98, 1.4, 11.21], [-7.98, 0.0, 13.21], [-17.96, -7.06, 13.21], [-5.99, 2.82, 15.2], [-7.98, 1.41, 15.2], [-7.98, 0.0, 17.2], [-17.96, -7.06, 17.2], [-5.99, 2.82, 19.19], [-7.98, 1.41, 19.19], [-7.98, -0.01, 21.17], [-5.99, 4.22, 21.19], [-5.99, 2.83, 23.24], [-7.99, 1.41, 23.16], [-7.98, -0.41, 24.69], [-5.98, 4.12, 25.31], [-13.97, -8.88, 7.72], [-3.99, 1.3, 7.08], [-3.99, 0.01, 9.16], [-13.97, -7.05, 9.24], [-13.97, -8.48, 11.24], [-3.99, 1.4, 11.21], [-3.99, 0.0, 13.21], [-13.97, -7.06, 13.21], [-13.97, -8.47, 15.2], [-3.99, 1.41, 15.2], [-3.99, 0.0, 17.2], [-13.97, -7.06, 17.2], [-13.97, -8.47, 19.19], [-3.99, 1.41, 19.19], [-4.0, -0.01, 21.17], [-13.97, -7.07, 21.18], [-13.97, -8.46, 23.23], [-3.99, 1.41, 23.16], [-3.99, -0.41, 24.68], [-13.98, -7.17, 25.3], [-9.97, -8.88, 7.72], [-11.97, -9.99, 7.08], [-11.97, -11.28, 9.16], [-9.98, -7.05, 9.24], [-9.98, -8.48, 11.24], [-11.97, -9.89, 11.21], [0.0, 0.0, 13.21], [-9.98, -7.06, 13.21], [-9.98, -8.47, 15.2], [-11.97, -9.88, 15.2], [-0.0, 0.0, 17.2], [-9.98, -7.06, 17.2], [-9.98, -8.47, 19.19], [-11.97, -9.88, 19.19], [-7.99, 5.63, 21.17], [-9.98, -7.07, 21.19], [-9.99, -8.46, 23.23], [-11.98, -9.88, 23.16], [-7.98, 5.23, 24.68], [-9.99, -7.18, 25.3], [-12.65, -2.66, 43.32], [-14.39, -3.96, 41.94], [-14.59, -1.79, 40.57], [-14.39, -3.96, 37.43], [-14.59, -1.79, 36.06], [-12.65, -2.66, 34.68], [-14.59, -1.79, 31.55], [-12.65, -2.66, 30.17], [-14.39, -3.96, 28.79], [-16.33, -3.1, 43.32], [-18.07, -4.4, 41.94], [-10.29, -7.87, 40.57], [-18.07, -4.4, 37.43], [-10.29, -7.87, 36.06], [-16.33, -3.1, 34.68], [-10.29, -7.87, 31.55], [-16.33, -3.1, 30.17], [-18.07, -4.4, 28.79], [-10.5, -5.7, 43.32], [-12.24, -7.0, 41.94], [-12.44, -4.83, 40.57], [-12.24, -7.0, 37.43], [-12.44, -4.83, 36.06], [-10.5, -5.7, 34.68], [-12.44, -4.83, 31.55], [-10.5, -5.7, 30.17], [-12.24, -7.0, 28.79], [-17.87, -6.57, 43.32], [-7.63, 3.42, 41.94], [-19.81, -5.7, 40.57], [-7.63, 3.42, 37.43], [-19.81, -5.7, 36.06], [-17.87, -6.57, 34.68], [-19.81, -5.7, 31.55], [-17.87, -6.57, 30.17], [-7.63, 3.42, 28.79], [-12.03, -9.17, 43.32], [-1.8, 0.81, 41.94], [-13.98, -8.31, 40.57], [-1.8, 0.81, 37.43], [-13.98, -8.31, 36.06], [-12.03, -9.17, 34.68], [-13.98, -8.31, 31.55], [-12.03, -9.17, 30.17], [-1.8, 0.81, 28.79], [-14.18, -6.13, 43.32], [-15.92, -7.44, 41.94], [-16.13, -5.27, 40.57], [-15.92, -7.44, 37.43], [-16.13, -5.27, 36.06], [-14.18, -6.13, 34.68], [-16.13, -5.27, 31.55], [-14.18, -6.13, 30.17], [-15.92, -7.44, 28.79], [-1.59, -1.36, 43.32], [-3.33, -2.66, 41.94], [-3.54, -0.49, 40.57], [-3.33, -2.66, 37.43], [-3.54, -0.49, 36.06], [-1.59, -1.36, 34.68], [-3.54, -0.49, 31.55], [-1.59, -1.36, 30.17], [-3.33, -2.66, 28.79], [-3.74, 1.68, 43.32], [-5.48, 0.38, 41.94], [-5.69, 2.55, 40.57], [-5.48, 0.38, 37.43], [-5.69, 2.55, 36.06], [-3.74, 1.68, 34.68], [-5.69, 2.55, 31.55], [-3.74, 1.68, 30.17], [-5.48, 0.38, 28.79], [-11.11, 0.81, 43.32], [-12.85, -0.49, 41.94], [-5.07, -3.96, 40.57], [-12.85, -0.49, 37.43], [-5.07, -3.96, 36.06], [-11.11, 0.81, 34.68], [-5.07, -3.96, 31.55], [-11.11, 0.81, 30.17], [-12.85, -0.49, 28.79], [-5.28, -1.79, 43.32], [-7.02, -3.1, 41.94], [-7.22, -0.92, 40.57], [-7.02, -3.1, 37.43], [-7.22, -0.92, 36.06], [-5.28, -1.79, 34.68], [-7.22, -0.92, 31.55], [-5.28, -1.79, 30.17], [-7.02, -3.1, 28.79], [-7.43, 1.25, 43.32], [-9.17, -0.06, 41.94], [-9.37, 2.12, 40.57], [-9.17, -0.06, 37.43], [-9.37, 2.12, 36.06], [-7.43, 1.25, 34.68], [-9.37, 2.12, 31.55], [-7.43, 1.25, 30.17], [-9.17, -0.06, 28.79], [-6.81, -5.27, 43.32], [-8.55, -6.57, 41.94], [-8.76, -4.4, 40.57], [-8.55, -6.57, 37.43], [-8.76, -4.4, 36.06], [-6.81, -5.27, 34.68], [-8.76, -4.4, 31.55], [-6.81, -5.27, 30.17], [-8.55, -6.57, 28.79], [-8.96, -2.23, 43.32], [-10.7, -3.53, 41.94], [-10.91, -1.36, 40.57], [-10.7, -3.53, 37.43], [-10.91, -1.36, 36.06], [-8.96, -2.23, 34.68], [-10.91, -1.36, 31.55], [-8.96, -2.23, 30.17], [-10.7, -3.53, 28.79]], "relaxed_positions_A": [[-13.97, -3.23, 7.72], [-15.96, -4.34, 7.08], [-15.96, -5.63, 9.16], [-13.97, -1.41, 9.24], [-13.97, -2.83, 11.24], [-15.96, -4.25, 11.21], [-15.97, -5.64, 13.21], [-13.97, -1.41, 13.21], [-13.97, -2.82, 15.2], [-15.97, -4.23, 15.2], [-15.97, -5.64, 17.2], [-13.97, -1.41, 17.2], [-13.97, -2.82, 19.19], [-15.97, -4.23, 19.19], [-15.96, -5.65, 21.17], [-13.97, -1.42, 21.19], [-13.98, -2.82, 23.22], [-15.97, -4.23, 23.16], [-15.98, -6.04, 24.69], [-13.99, -1.54, 25.3], [-9.97, -3.23, 7.72], [-11.97, -4.34, 7.08], [-11.97, -5.63, 9.16], [-9.98, -1.41, 9.24], [-9.98, -2.83, 11.24], [-11.97, -4.25, 11.21], [-11.97, -5.64, 13.21], [-9.98, -1.41, 13.21], [-9.98, -2.82, 15.2], [-11.97, -4.23, 15.2], [-11.97, -5.64, 17.2], [-9.98, -1.41, 17.2], [-9.98, -2.82, 19.19], [-11.97, -4.23, 19.19], [-11.97, -5.66, 21.16], [-9.97, -1.43, 21.2], [-9.99, -2.83, 23.22], [-11.99, -4.24, 23.16], [-11.97, -6.05, 24.69], [-9.98, -1.53, 25.3], [-9.97, 2.41, 7.72], [-11.97, 1.3, 7.08], [-11.97, 0.01, 9.16], [-1.99, -1.41, 9.24], [-9.98, 2.81, 11.24], [-11.97, 1.4, 11.21], [-11.97, 0.0, 13.21], [-2.0, -1.41, 13.21], [-9.98, 2.82, 15.2], [-11.97, 1.41, 15.2], [-11.97, 0.0, 17.2], [-2.0, -1.41, 17.2], [-9.98, 2.82, 19.19], [-11.97, 1.41, 19.19], [-11.97, -0.01, 21.17], [-2.0, -1.43, 21.2], [-9.98, 2.83, 23.24], [-11.97, 1.41, 23.17], [-11.99, -0.41, 24.69], [-1.99, -1.51, 25.31], [-5.98, -3.23, 7.72], [-7.98, -4.34, 7.08], [-7.98, -5.63, 9.16], [-5.98, -1.41, 9.24], [-5.99, -2.83, 11.24], [-7.98, -4.25, 11.21], [-7.98, -5.64, 13.21], [-5.99, -1.41, 13.21], [-5.99, -2.82, 15.2], [-7.98, -4.23, 15.2], [-7.98, -5.64, 17.2], [-5.99, -1.41, 17.2], [-5.99, -2.82, 19.19], [-7.98, -4.23, 19.19], [-7.98, -5.65, 21.17], [-5.99, -1.43, 21.2], [-5.99, -2.83, 23.24], [-7.99, -4.23, 23.17], [-7.99, -6.04, 24.7], [-5.98, -1.53, 25.31], [-5.98, 2.41, 7.72], [-7.98, 1.3, 7.08], [-7.98, 0.01, 9.16], [-17.96, -7.05, 9.24], [-5.99, 2.81, 11.24], [-7.98, 1.4, 11.21], [-7.98, 0.0, 13.21], [-17.96, -7.06, 13.21], [-5.99, 2.82, 15.2], [-7.98, 1.41, 15.2], [-7.98, 0.0, 17.2], [-17.96, -7.06, 17.2], [-5.99, 2.82, 19.19], [-7.98, 1.41, 19.19], [-7.98, -0.01, 21.17], [-5.98, 4.21, 21.2], [-5.99, 2.82, 23.24], [-7.98, 1.41, 23.17], [-7.98, -0.4, 24.7], [-5.99, 4.12, 25.32], [-13.97, -8.88, 7.72], [-3.99, 1.3, 7.08], [-3.99, 0.01, 9.16], [-13.97, -7.05, 9.24], [-13.97, -8.48, 11.24], [-3.99, 1.4, 11.21], [-3.99, 0.0, 13.21], [-13.97, -7.06, 13.21], [-13.97, -8.47, 15.2], [-3.99, 1.41, 15.2], [-3.99, 0.0, 17.2], [-13.97, -7.06, 17.2], [-13.97, -8.47, 19.19], [-3.99, 1.41, 19.19], [-3.99, -0.01, 21.17], [-13.97, -7.07, 21.19], [-13.98, -8.46, 23.22], [-3.99, 1.42, 23.16], [-3.99, -0.39, 24.7], [-13.98, -7.17, 25.3], [-9.97, -8.88, 7.72], [-11.97, -9.99, 7.08], [-11.97, -11.28, 9.16], [-9.98, -7.05, 9.24], [-9.98, -8.48, 11.24], [-11.97, -9.89, 11.21], [0.0, 0.0, 13.21], [-9.98, -7.06, 13.21], [-9.98, -8.47, 15.2], [-11.97, -9.88, 15.2], [0.0, 0.0, 17.2], [-9.98, -7.06, 17.2], [-9.98, -8.47, 19.19], [-11.97, -9.88, 19.19], [-7.98, 5.63, 21.17], [-9.98, -7.07, 21.19], [-9.99, -8.47, 23.22], [-11.98, -9.87, 23.16], [-7.98, 5.26, 24.69], [-9.98, -7.18, 25.31], [-12.62, -2.67, 43.37], [-14.36, -3.98, 42.0], [-14.57, -1.81, 40.62], [-14.36, -3.98, 37.49], [-14.57, -1.81, 36.11], [-12.62, -2.67, 34.73], [-14.59, -1.8, 31.54], [-12.65, -2.66, 30.16], [-14.39, -3.97, 28.78], [-16.31, -3.11, 43.37], [-18.05, -4.41, 42.0], [-10.27, -7.89, 40.62], [-18.05, -4.41, 37.49], [-10.27, -7.89, 36.11], [-16.31, -3.11, 34.73], [-10.29, -7.88, 31.55], [-16.33, -3.1, 30.16], [-18.07, -4.4, 28.77], [-10.47, -5.71, 43.37], [-12.21, -7.02, 42.0], [-12.42, -4.85, 40.62], [-12.21, -7.02, 37.49], [-12.42, -4.85, 36.11], [-10.47, -5.71, 34.73], [-12.44, -4.83, 31.55], [-10.49, -5.7, 30.18], [-12.23, -7.0, 28.79], [-17.84, -6.58, 43.37], [-7.61, 3.4, 42.0], [-19.79, -5.71, 40.62], [-7.61, 3.4, 37.49], [-19.79, -5.71, 36.11], [-17.84, -6.58, 34.73], [-19.81, -5.7, 31.54], [-17.87, -6.57, 30.16], [-7.64, 3.42, 28.79], [-12.01, -9.19, 43.37], [-1.78, 0.8, 42.0], [-13.95, -8.32, 40.62], [-1.78, 0.8, 37.49], [-13.95, -8.32, 36.11], [-12.01, -9.19, 34.73], [-13.97, -8.31, 31.55], [-12.03, -9.18, 30.16], [-1.8, 0.81, 28.77], [-14.16, -6.15, 43.37], [-15.9, -7.45, 42.0], [-16.1, -5.28, 40.62], [-15.9, -7.45, 37.49], [-16.1, -5.28, 36.11], [-14.16, -6.15, 34.73], [-16.13, -5.26, 31.54], [-14.18, -6.13, 30.17], [-15.92, -7.44, 28.79], [-1.57, -1.37, 43.37], [-3.31, -2.67, 42.0], [-3.51, -0.5, 40.62], [-3.31, -2.67, 37.49], [-3.51, -0.5, 36.11], [-1.57, -1.37, 34.73], [-3.54, -0.48, 31.55], [-1.6, -1.36, 30.17], [-3.34, -2.67, 28.79], [-3.72, 1.67, 43.37], [-5.46, 0.37, 42.0], [-5.66, 2.54, 40.62], [-5.46, 0.37, 37.49], [-5.66, 2.54, 36.11], [-3.72, 1.67, 34.73], [-5.68, 2.55, 31.55], [-3.74, 1.68, 30.17], [-5.48, 0.38, 28.78], [-11.09, 0.8, 43.37], [-12.83, -0.5, 42.0], [-5.05, -3.98, 40.62], [-12.83, -0.5, 37.49], [-5.05, -3.98, 36.11], [-11.09, 0.8, 34.73], [-5.08, -3.96, 31.56], [-11.11, 0.81, 30.18], [-12.84, -0.48, 28.79], [-5.25, -1.81, 43.37], [-6.99, -3.11, 42.0], [-7.2, -0.94, 40.62], [-6.99, -3.11, 37.49], [-7.2, -0.94, 36.11], [-5.25, -1.81, 34.73], [-7.22, -0.92, 31.55], [-5.28, -1.79, 30.17], [-7.02, -3.1, 28.79], [-7.4, 1.23, 43.37], [-9.14, -0.07, 42.0], [-9.35, 2.1, 40.62], [-9.14, -0.07, 37.49], [-9.35, 2.1, 36.11], [-7.4, 1.23, 34.73], [-9.37, 2.12, 31.56], [-7.42, 1.25, 30.17], [-9.16, -0.05, 28.79], [-6.79, -5.28, 43.37], [-8.53, -6.58, 42.0], [-8.73, -4.41, 40.62], [-8.53, -6.58, 37.49], [-8.73, -4.41, 36.11], [-6.79, -5.28, 34.73], [-8.76, -4.39, 31.56], [-6.81, -5.26, 30.18], [-8.54, -6.56, 28.79], [-8.94, -2.24, 43.37], [-10.68, -3.54, 42.0], [-10.88, -1.37, 40.62], [-10.68, -3.54, 37.49], [-10.88, -1.37, 36.11], [-8.94, -2.24, 34.73], [-10.91, -1.36, 31.55], [-8.96, -2.23, 30.17], [-10.7, -3.54, 28.79]], "largest_force_eV_per_A": 0.068}, "run_times": ["structure search with the learned potential PET-MAD and D3 (257 atoms): 451 s on 16 vCPUs (AMD EPYC).", "r²SCAN+rVV10 potentials and edges of a bulk crystal in our DFT code, 2 runs (2 to 6 atoms): 4 to 11 s each on 16 vCPUs (AMD EPYC, Intel Xeon).", "HSE06 band edges of a bulk crystal in our DFT code, 2 runs (2 to 6 atoms): 6 to 20 s each on 16 vCPUs (Intel Xeon).", "r²SCAN+rVV10 relaxation of a slab in our DFT code (257 atoms): 748 s on 60 vCPUs (Intel Xeon).", "r²SCAN+rVV10 single point of a slab in our DFT code (257 atoms): 616 s on 60 vCPUs (Intel Xeon).", "r²SCAN+rVV10 relaxation of a slab in our DFT code, 2 runs (117 to 140 atoms): 52 to 180 s each on 16 vCPUs (Intel Xeon).", "r²SCAN+rVV10 single point of a slab in our DFT code, 2 runs (117 to 140 atoms): 67 to 131 s each on 16 vCPUs (Intel Xeon)."]}